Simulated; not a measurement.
{"formula": "PdMo6Te6", "space_group": "C2", "property": "orbital make-up of the electronic states", "method": {"name": "r²SCAN+rVV10, with Löwdin's projections of the states", "program": "our DFT code", "known_error": "In our tests on 61 crystals, our DFT code and VASP agreed within 0.05 eV on a centre and 1 point on a share nine times in ten, but another choice of orbitals often changes a share by 10 to 60% of itself, and typically moves a centre by 0.1 eV, or by 0.3 for an early metal's d and 0.7 for a metal's p."}, "notes": ["Our DFT code projects the states on free atoms' orbitals, made orthogonal by Löwdin's method, and our own script averages over energy, so counts and shares are approximate.", "A shell's centre is the mean energy of the middle 80% of its filled states, over all its element's atoms, and its marks are the means around their 10% and 90% points. Its count includes its share of the bonds, so a formally empty shell has one too.", "Energies are from the Fermi level, and states are counted down to −12 eV, or −17 for Mo 4d, Te 5s and Te 5p. A shell may have gaps between its marks, so its centre is a mean and needn't be a level. Weight in a distant band can pull a mark far out, and the centre too.", "Densities of states are of both spins, and are converged to about 5%, except beside narrow peaks and in dips. Those at the Fermi level are averaged over about 0.1 eV, so beside a steep edge they take in its tail.", "The rest of the states lies in shells that aren't named, such as most elements' outer s, or in no orbital, as between the atoms. Most metals' empty p shells aren't projected on, so their neighbours' counts and shares take in part of that weight.", "These states are calculated without spin–orbit coupling, which would split Te 5p."], "structure": {"cell": {"a": 17.397, "b": 4.584, "c": 9.495, "beta": 122.13}, "sites": [["Pd", "2a", 0, 0, 0], ["Mo", "4c", 0.1447, 0.7737, 0.9104], ["Mo", "4c", 0.2011, 0.2707, 0.098], ["Mo", "4c", 0.1943, 0.272, 0.8145], ["Te", "4c", 0.0281, 0.2895, 0.79], ["Te", "4c", 0.1304, 0.7728, 0.6029], ["Te", "4c", 0.1578, 0.7576, 0.2249]], "relaxed_in": "r²SCAN+rVV10", "starting_structure": "a guess, made by putting other elements into another crystal's structure, and relaxing or resizing it with learned potentials"}, "values": {"filled_shells": {"Pd 4d": {"electrons_per_atom": 9.3, "centre_eV": -2.74, "lower_mark_eV": -4.6, "upper_mark_eV": -0.9}, "Mo 4d": {"electrons_per_atom": 5.2, "centre_eV": -2.43, "lower_mark_eV": -5.0, "upper_mark_eV": -0.7}, "Te 5s": {"electrons_per_atom": 1.8, "centre_eV": -11.37, "lower_mark_eV": -12.1, "upper_mark_eV": -6.5}, "Te 5p": {"electrons_per_atom": 4.2, "centre_eV": -3.05, "lower_mark_eV": -5.1, "upper_mark_eV": -0.8}}, "states_at_the_fermi_level_per_eV_per_atom": 0.49, "mean_states_per_eV_per_atom_in_ranges_from_the_fermi_level": {"−1.5 to 0 eV": 0.91, "−0.3 to 0 eV": 0.6, "0 to 0.3 eV": 0.41, "0 to 1.5 eV": 0.33}, "shares_at_the_fermi_level_percent": {"Mo 4d": 41, "Te 5p": 41, "Pd 4d": 13, "Te 5s": 1, "the rest": 4}, "states_at_the_fermi_level_per_eV_per_atom_of_its_element": {"Pd 4d": 0.84, "Mo 4d": 0.44, "Te 5s": 0.009, "Te 5p": 0.43}}, "ground_state": {"method": "r²SCAN+rVV10", "program": "our DFT code", "energy_above_hull_meV_per_atom": 16, "magnetic_order": "none"}, "notes_on_the_results": {"notes": ["Within 1.5 eV of the Fermi level the density of states, per eV and atom and averaged over about 0.1 eV, is highest (1.32) at −0.95 eV. Within 1.5 eV of the Fermi level it is lowest (0.061) at +0.70 eV."]}, "run_times": {"this_property": ["Our DFT code, r²SCAN+rVV10 single point with density of states (13 atoms, 9×9×9 k-mesh, 16×16×16 k-mesh for the density of states): 8.8 min on 16 vCPUs (AMD EPYC)."]}}